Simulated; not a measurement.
{"series": "Adsorption of substituted benzenes on Si(100)-(2×1), with one OH and one H on each dimer, and every OH on the same side of the row", "what_changes": "the substituent", "about": "These values are gathered from the members' own records, and the series may have further members that aren't given here. A pair of members is compared in the methods that have both. The methods disagree on it if two put it in opposite orders, each by more than any stated margin, and it's otherwise too close to tell if one is within that margin. Signs are counted likewise. A percentage is null where the mean size is within the margin. Agreement between methods doesn't show that they're right.", "quantities": [{"quantity": "adsorption energy, in eV", "methods_and_checks": ["Plane-wave PAW DFT, with one adsorbate in a periodic slab's cell. A learned potential proposed the poses, r²SCAN+rVV10 relaxed the best, and the other functionals took its lowest structure, which they relaxed again on metals and left as it was elsewhere, so another form may be lower in them. Each value is for the lowest structure found in which the adsorbate stays whole, counted from the clean slab and the free adsorbate, and is negative for binding. A member that reacted in every start, or in effect in its lowest structure, is missing. Reactions weren't searched for and no barrier was calculated, so a member with no remark on a lower product may be only metastable too. Members can also differ in their cell, as each one's coverage shows, and unlike surfaces in their slab's thickness and in how fully they're ended."], "members": [{"member": "C6H6", "note": "0.8 per nm²; no bond to the surface; counted from a metastable form of the clean slab; its class is unchecked against measurements", "r²SCAN+rVV10": -0.41, "rev-vdW-DF2": -0.37, "RPBE-D3": -0.4, "HSE06-D3": -0.45, "ωB97M-V": -0.44}, {"member": "aniline", "note": "0.8 per nm²; hydrogen-bonded; counted from a metastable form of the clean slab; its class is unchecked against measurements", "r²SCAN+rVV10": -0.77, "rev-vdW-DF2": -0.76, "RPBE-D3": -0.74, "HSE06-D3": -0.84, "ωB97M-V": -0.78}, {"member": "phenol", "note": "0.8 per nm²; hydrogen-bonded; counted from a metastable form of the clean slab; its class is unchecked against measurements", "r²SCAN+rVV10": -0.82, "rev-vdW-DF2": -0.8, "RPBE-D3": -0.75, "HSE06-D3": -0.88, "ωB97M-V": -0.84}, {"member": "PhSH", "note": "0.8 per nm²; hydrogen-bonded; counted from a metastable form of the clean slab; its class is unchecked against measurements", "r²SCAN+rVV10": -0.64, "rev-vdW-DF2": -0.62, "RPBE-D3": -0.62, "HSE06-D3": -0.74, "ωB97M-V": -0.67}, {"member": "benzaldehyde", "note": "0.8 per nm²; hydrogen-bonded; counted from a metastable form of the clean slab; the search also met a lower product of a reaction, at -1.78 eV in r²SCAN+rVV10; its class is unchecked against measurements", "r²SCAN+rVV10": -0.88, "rev-vdW-DF2": -0.84, "RPBE-D3": -0.79, "HSE06-D3": -0.92, "ωB97M-V": -0.87}], "agreement": {"margin": 0.05, "all methods": {"on_each_member's_sign": {"agree": 5, "disagree": 0}, "on_each_pair's_order": {"agree": 7, "disagree": 0, "too_close_to_tell": 3}}, "rev-vdW-DF2 against r²SCAN+rVV10": {"on_each_member's_sign": {"agree": 5, "disagree": 0}, "on_each_pair's_order": {"agree": 8, "disagree": 0, "too_close_to_tell": 2}, "mean_difference": 0.026, "mean_absolute_difference_as_percent_of_the_mean_size": 3.7, "mean_absolute_difference_in_changes_between_members_as_percent_of_their_mean_size": 7.1}, "RPBE-D3 against r²SCAN+rVV10": {"on_each_member's_sign": {"agree": 5, "disagree": 0}, "on_each_pair's_order": {"agree": 7, "disagree": 0, "too_close_to_tell": 3}, "mean_difference": 0.044, "mean_absolute_difference_as_percent_of_the_mean_size": 6.2, "mean_absolute_difference_in_changes_between_members_as_percent_of_their_mean_size": 18.7}, "HSE06-D3 against r²SCAN+rVV10": {"on_each_member's_sign": {"agree": 5, "disagree": 0}, "on_each_pair's_order": {"agree": 8, "disagree": 0, "too_close_to_tell": 2}, "mean_difference": -0.062, "mean_absolute_difference_as_percent_of_the_mean_size": 8.8, "mean_absolute_difference_in_changes_between_members_as_percent_of_their_mean_size": 13.4}, "ωB97M-V against r²SCAN+rVV10": {"on_each_member's_sign": {"agree": 5, "disagree": 0}, "on_each_pair's_order": {"agree": 8, "disagree": 0, "too_close_to_tell": 2}, "mean_difference": -0.016, "mean_absolute_difference_as_percent_of_the_mean_size": 2.8, "mean_absolute_difference_in_changes_between_members_as_percent_of_their_mean_size": 8.9}}}]}